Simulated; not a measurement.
{"formula": "Mg3Rh2Si", "space_group": "Fd-3m", "property": "plasma frequency and Fermi velocity", "method": {"name": "r²SCAN", "program": "The DFT code and BoltzTraP2 26.3.1", "known_error": "In our tests on 28 metals, its plasma frequencies missed the measured ones by 13% in the median and were mostly too high, most of all in the magnets Fe and FeSn, at 1.7 and 2.6 times the measured."}, "notes": ["BoltzTraP2 interpolated the bands from 897 irreducible k-points. The sums over the Fermi surface are at 300 K, without spin–orbit coupling. The plasma frequency is Drude's, unscreened. All electrons are taken to have one mean free path λ, which isn't calculated. Correlations that make electrons heavier are left out."], "values": {"plasma_frequency_eV": 2.55, "rms_fermi_velocity_1e5_m_per_s": 3.14, "resistivity_times_mean_free_path_1e-16_ohm_m2": 26.3}, "structure": {"origin_choice": 2, "cell": {"a": 11.556}, "sites": [["Mg", "48f", 0.4276, 0.125, 0.125], ["Rh", "32e", 0.2106, 0.2106, 0.2106], ["Si", "16c", 0, 0, 0]], "relaxed_in": "r²SCAN", "starting_structure": "a guess, made by putting other elements into another crystal's structure, and relaxing or resizing it with learned potentials"}, "ground_state": {"method": "r²SCAN", "program": "dft", "energy_above_hull_meV_per_atom": 0, "magnetic_order": "none"}, "notes_on_the_results": {"notes": ["On their own k-mesh, these sums have 0.40 states per eV and atom at the Fermi level."]}, "run_times": {"this_property": ["r²SCAN single point with band energies, 12 runs (24 atoms, 5×5×5 k-mesh): from 7 s (bands at 29 k-points) to 1.8 min (bands at 449 k-points) on 16 vCPUs, summing to 6.6 min.", "BoltzTraP2, band interpolation and Boltzmann transport, 6 runs (24 atoms, 10 bands): from 4 s (16 irreducible k-points) to 19 s (897 irreducible k-points) on 4 vCPUs (AMD EPYC), summing to 47 s.", "Together these used 1.8 vCPU-hours."]}}